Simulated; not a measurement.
{"film": "amorphous Sn–Zn oxide (Sn:Zn = 1:1)", "defect": "an oxygen vacancy", "series": "Oxygen vacancies in amorphous Sn–Zn oxide (Sn:Zn = 1:1), from site to site", "method": "Plane-wave PAW DFT in our DFT code, at the one k-point (¼, ¼, ¼) and at the film's own fixed lattice. r²SCAN found the structures, with the middle of a smooth cutoff at 330 eV in the searches and then at 540 eV. HSE06, DD-PBE0 and HISS are single points at those structures, at 510 eV. DD-PBE0 has 1/ε∞ = 0.263 of exact exchange, by the film's calculated ε∞, and HISS is a double range-separated hybrid. An even number of electrons was relaxed without spin, and then tested for a lower magnetic state in r²SCAN, but in the hybrids only at saddles with a narrow gap. \"HSE06, relaxed\" is no single point, but has each structure converged again in HSE06. At each charge DFT relaxed starting structures about the site, and for a full shell that stayed there a learned potential proposed more. The lowest form at the site was taken, which needn't be the lowest in the cell. Where hops were searched, it then settled, step by step, into any lower minimum that it reaches with its electrons kept, either over less than 0.2 eV or, if that minimum is no hop away, by a way no higher than its lowest hop. Values are for the settled form unless they say otherwise. A vacancy lies at that O site of the perfect film which is left over when all O are matched to those by the least movement, so it can move while trapped electrons stay on some of the same metals. An ionised one often settles at another site, and its main level then includes that move. Annealing, which wasn't done, would let an ionised one find lower sites and the glass close up further about it, and so raise its levels. Where no other start held two electrons, some moved metals or an O by 1 to 3 Å to make room for them, and how fast such a form arises is unknown. A hop moves an O or H by over 1.5 Å to another site, or changes what an H is bonded to. It keeps any trapped electrons at every minimum and saddle on its way, and in r²SCAN has a barrier back of at least 0.15 eV. Its barrier is r²SCAN's highest saddle over the start, with no zero-point energy or correction for images. Where it has several, those within 0.1 eV of that one were tested too, and some lower ones, as where its prefactor is large. Its rate adds the waiting time over any of them that lengthens the wait by a quarter or more in some method. An untested one may still be the slowest. A rate is along that one way, and counts no time in any minimum but the start. A hop's end may fall further. A single hop may be undone, so these aren't the activation energies of diffusion. Climbing-image nudged elastic bands (NEBs) ran towards the likeliest neighbouring minima. A saddle was sought at each hump, and any that converged was relaxed down both sides, until saddles, or NEBs with no hump, joined the two ends, or a few rounds had run. The lowest hops found are given, with each sort of end in turn. Rates are from harmonic transition-state theory with quantum modes and no thermal expansion, times Skodje and Truhlar's tunnelling factor for a parabolic barrier. A prefactor is one saddle's rate divided by exp(−barrier/kT), so it includes the zero-point energy, which the barrier leaves out. Every method's rate has r²SCAN's prefactor, in which any other mode within 15 cm⁻¹ of zero counts as 15. The modes are the whole cell's, at the lower cutoff. Structures and charges are r²SCAN's. A metal counts as bonded to O and to H within 2.6 and 2.35 Å for Sn and 2.5 and 2.25 Å for Zn. A bond to O is broken or made if it passes that by 0.15 Å on both sides. Coordinates are in Å from the O, the vacant site, the H or the middle of two H.", "film's_making": "The film is modelled by 6 cubic and periodic cells of 155 atoms, with no surface and no hydrogen of their own. They're fully oxidised (Sn at +4, Zn at +2), so no cation dopes them, and they have no carriers. A learned potential cooled each from a melt, at 30 K/ps from 1,900 to 700 K, at no pressure. Its cations began mixed at random, and cells so small can't show whether they would separate. r²SCAN relaxed the cells to zero pressure, though a cube keeps a shear stress, mostly of 1 to 2 GPa, and aged them: it put a vacancy (neutral, and +2) or a proton at each O, or a hydride beside each metal atom, relaxed, undid that and relaxed again, and kept forms that were over 0.04 eV lower with no O–O or metal–metal bond. A wider search can still find lower ones. A sputtered or ALD film isn't made so, and its structure may differ.", "known_errors": "A random sample of defects was repeated, across some tens of amorphous oxides of In or Sn with various other cations. At the same structures, 55 r²SCAN barriers differed in VASP by 0.04 eV (root mean square; 5% of their mean). Against the RPA at the same structures, 227 barriers differed by 14% of their mean in r²SCAN, 8% in HSE06, 7% in DD-PBE0 and 18% in HISS (root mean squares). On average r²SCAN's were 7% lower, and HISS's 7% higher. The following tests are of the same methods in amorphous In–Ga–Zn oxides, and not in this film. At 34 sites r²SCAN's search was repeated with twice the effort and another seed. Of their 50 lowest barriers, 37 stayed within 0.05 eV. The rest moved by a median of 24%, and three several-fold, mostly as the defect began in another form. At the full cutoff and with opposite finite differences, 12 hops' r²SCAN prefactors moved by 0.08 of a decade (root mean square; 20%), but the harmonic approximation itself wasn't tested. Converged again in cells eight times as large, in r²SCAN at the lower cutoff, 61 barriers moved by 0.10 eV (root mean square; 12% of their mean), and most where the defect rearranges the film widely. Nine more had saddles whose filled level lay over r²SCAN's conduction edge or within 0.3 eV of it, and at least four of those ionised. Even with their electrons kept at the defect, the nine fell by 25% on average (17% in HSE06 at those structures), and two by over 75%. ", "lab_check": "Nothing that this method gives for defects in this film has been checked against measurements. Against six measured amorphous oxides with Sn or Mg, HSE06's gaps were on average 31% too narrow, and HISS's and DD-PBE0's 12 and 15% off (root mean squares). What follows is of the same method in oxides of In, Ga and Zn alone. We found no measured barrier or rate that is known to be this defect's, so these values are unchecked. Models of films' anneals and transistors' drift that were built on like calculations have missed their tests against measurements.", "cell": {"atoms": "Sn31 Zn31 O93", "side_Å": 12.39, "film's_density_g/cm³": 6.2}, "site": "cell 2, site 120 (Sn2Zn), an O that was chosen at random, apart from its cell's others, but its defect then led to a lower form of the cell, in which it needn't be a typical one", "charges": [{"charge": "+2", "start": {"vacant_O_site_in_the_perfect_film,_which_isn't_the_chosen_one": {"its_metals_(and_how_many_O_each_has)": "Zn at 2.05 Å (4 O), Sn at 2.06 Å (6 O), Zn at 2.13 Å (4 O), Zn at 2.25 Å (5 O), Zn at 2.42 Å (5 O)", "Bader_charge_e": -1.3, "electron's_potential_energy_over_the_mean_at_O_eV": 0.13}}, "search": "39 relaxations at neighbouring places, 60 NEBs and 64 saddles", "hops": [{"hop": "the vacancy moves", "saddles_on_the_way": 1, "film's_change": {"furthest_move": "O by 2.42 Å", "move_over_0.5_Å": "4 O, 3 Sn and 2 Zn", "bonds_broken": "3 Sn–O and 2 Zn–O", "bonds_made": "3 Sn–O and 2 Zn–O"}, "saddle": {"its_unstable_mode_moves_most": "O", "moving_O's_metals": "Zn at 1.90 Å (4 O), Sn at 1.95 Å (6 O), Zn at 2.33 Å (5 O)", "atoms_within_3.5_Å_of_the_moving_O_xyz": "O 0.00 0.00 0.00; Zn -0.61 -1.61 -0.81; Sn 0.09 1.94 0.07; Zn 2.19 -0.58 -0.53; O 2.28 1.01 0.56; O -0.94 1.97 -1.85; O -1.59 -2.33 0.65; O 1.04 -2.64 -0.93; O -1.32 -0.88 -2.55; Zn -2.14 -1.03 1.93; O 0.56 2.29 2.03; Zn 2.24 0.52 2.43; O -2.23 1.00 2.47", "imaginary_wavenumber_cm⁻¹": 115}, "end": {"metals_about_the_emptied_site": "Sn2Zn2"}, "end_over_the_start_eV": {"r²SCAN": -0.18, "HSE06": -0.22, "DD-PBE0": -0.22, "HISS": -0.25, "HSE06, relaxed": -0.24}, "barrier_eV": {"r²SCAN": 0.77, "HSE06": 0.75, "DD-PBE0": 0.75, "HISS": 0.77, "HSE06, relaxed": 0.73}, "barrier's_range_across_methods": {"eV": 0.04, "percent_of_their_mean": 5}, "zero-point_change_eV": -0.03, "rates": {"100 °C": {"prefactor_THz": 130.0, "log10_of_the_rate_per_second": {"r²SCAN": 3.7, "HSE06": 4.0, "DD-PBE0": 4.0, "HISS": 3.8, "HSE06, relaxed": 4.2}, "range_in_decades": 0.5}, "250 °C": {"prefactor_THz": 130.0, "log10_of_the_rate_per_second": {"r²SCAN": 6.7, "HSE06": 6.9, "DD-PBE0": 6.9, "HISS": 6.7, "HSE06, relaxed": 7.1}, "range_in_decades": 0.4}, "400 °C": {"prefactor_THz": 130.0, "log10_of_the_rate_per_second": {"r²SCAN": 8.4, "HSE06": 8.5, "DD-PBE0": 8.5, "HISS": 8.4, "HSE06, relaxed": 8.6}, "range_in_decades": 0.3}}}, {"hop": "the vacancy moves", "saddles_on_the_way": 1, "film's_change": {"furthest_move": "O by 2.50 Å", "move_over_0.5_Å": "3 O, 1 Zn and 2 Sn", "bonds_broken": "5 Sn–O and 2 Zn–O", "bonds_made": "2 Sn–O and 5 Zn–O"}, "saddle": {"its_unstable_mode_moves_most": "O", "moving_O's_metals": "Sn at 1.96 Å (5 O), Zn at 1.97 Å (4 O)", "atoms_within_3.5_Å_of_the_moving_O_xyz": "O 0.00 0.00 0.00; Sn 1.85 0.35 0.54; Zn -1.28 0.41 1.43; O -2.18 0.21 -1.36; O -0.79 2.25 1.01; O 2.14 -1.24 -0.88; Sn -1.50 2.08 -0.93; Zn 0.92 -2.83 -0.33; Zn -1.89 -1.84 -1.45; Sn 1.14 -0.84 -2.69; O -0.06 -2.30 -2.02; O -0.76 -0.54 3.05; O 1.87 0.84 2.55; O 2.60 2.07 -0.19", "imaginary_wavenumber_cm⁻¹": 96}, "end": {"metals_about_the_emptied_site": "Sn3Zn"}, "end_over_the_start_eV": {"r²SCAN": 0.64, "HSE06": 0.58, "DD-PBE0": 0.58, "HISS": 0.52, "HSE06, relaxed": 0.55}, "barrier_eV": {"r²SCAN": 1.08, "HSE06": 0.97, "DD-PBE0": 0.96, "HISS": 0.87, "HSE06, relaxed": 0.93}, "barrier's_range_across_methods": {"eV": 0.21, "percent_of_their_mean": 22}, "zero-point_change_eV": 0.02, "rates": {"100 °C": {"prefactor_THz": 12.0, "log10_of_the_rate_per_second": {"r²SCAN": -1.6, "HSE06": 0.0, "DD-PBE0": 0.1, "HISS": 1.3, "HSE06, relaxed": 0.5}, "range_in_decades": 2.9}, "250 °C": {"prefactor_THz": 15.0, "log10_of_the_rate_per_second": {"r²SCAN": 2.7, "HSE06": 3.9, "DD-PBE0": 3.9, "HISS": 4.8, "HSE06, relaxed": 4.2}, "range_in_decades": 2.0}, "400 °C": {"prefactor_THz": 16.0, "log10_of_the_rate_per_second": {"r²SCAN": 5.1, "HSE06": 6.0, "DD-PBE0": 6.0, "HISS": 6.7, "HSE06, relaxed": 6.2}, "range_in_decades": 1.6}}}, {"hop": "the vacancy moves", "saddles_on_the_way": 1, "film's_change": {"furthest_move": "O by 1.81 Å", "move_over_0.5_Å": "2 O, 3 Sn and 1 Zn", "bonds_broken": "2 Sn–O and 1 Zn–O", "bonds_made": "4 Sn–O"}, "saddle": {"its_unstable_mode_moves_most": "O", "moving_O's_metals": "Zn at 1.83 Å (4 O), Zn at 1.87 Å (4 O), Zn at 2.03 Å (4 O)", "atoms_within_3.5_Å_of_the_moving_O_xyz": "O 0.00 0.00 0.00; Zn -1.52 0.39 0.94; Zn 0.44 -0.12 -1.81; Zn 1.01 -0.58 1.66; O -0.75 -0.99 2.61; O 1.85 -2.17 0.97; O 1.81 -1.46 -1.93; O 1.24 1.31 2.56; O -2.96 -0.30 -1.19; O -1.55 2.35 1.55; O 1.61 1.50 -2.39; Sn -2.08 -2.34 -0.97", "imaginary_wavenumber_cm⁻¹": 84}, "end": {"metals_about_the_emptied_site": "SnZn2"}, "end_over_the_start_eV": {"r²SCAN": 0.32, "HSE06": 0.43, "DD-PBE0": 0.44, "HISS": 0.53, "HSE06, relaxed": 0.42}, "barrier_eV": {"r²SCAN": 1.08, "HSE06": 1.19, "DD-PBE0": 1.2, "HISS": 1.29, "HSE06, relaxed": 1.17}, "barrier's_range_across_methods": {"eV": 0.2, "percent_of_their_mean": 17}, "zero-point_change_eV": -0.03, "rates": {"100 °C": {"prefactor_THz": 95.0, "log10_of_the_rate_per_second": {"r²SCAN": -0.7, "HSE06": -2.1, "DD-PBE0": -2.2, "HISS": -3.4, "HSE06, relaxed": -1.9}, "range_in_decades": 2.8}, "250 °C": {"prefactor_THz": 95.0, "log10_of_the_rate_per_second": {"r²SCAN": 3.5, "HSE06": 2.5, "DD-PBE0": 2.4, "HISS": 1.6, "HSE06, relaxed": 2.7}, "range_in_decades": 2.0}, "400 °C": {"prefactor_THz": 96.0, "log10_of_the_rate_per_second": {"r²SCAN": 5.9, "HSE06": 5.1, "DD-PBE0": 5.0, "HISS": 4.3, "HSE06, relaxed": 5.2}, "range_in_decades": 1.5}}}]}, {"charge": "0", "start": {"vacant_O_site_in_the_perfect_film": {"its_metals_(and_how_many_O_each_has)": "Sn at 2.03 Å (6 O), Sn at 2.05 Å (6 O), Zn at 2.18 Å (4 O)", "Bader_charge_e": -1.29, "electron's_potential_energy_over_the_mean_at_O_eV": 0.12}, "trapped_electrons": {"in_a_bond_or_lone_pair_whose_level_is_mixed_with_r²SCAN's_highest_valence_state,_or_lies_under_it": "Sn with 4 O (and gains 1.04 e)"}}, "search": "14 relaxations at neighbouring places, 15 NEBs and 23 saddles", "ionising": "It can give electrons to the conduction band. In r²SCAN the lowest such way found has its top 0.41 eV over the start. That is only an upper bound, and has no rate, since the band lies well over its true edge at this k-point. That way is lower than any hop that was found at this charge, so in r²SCAN it would probably ionise first.", "hops": [{"hop": "the vacancy moves", "saddles_on_the_way": 2, "film's_change": {"furthest_move": "O by 2.69 Å", "move_over_0.5_Å": "5 O, 2 Zn and 2 Sn", "bonds_broken": "7 Sn–O and 2 Zn–O", "bonds_made": "7 Sn–O and 3 Zn–O"}, "saddle": {"its_unstable_mode_moves_most": "Sn", "moving_O's_metals": "Sn at 1.96 Å (4 O), Zn at 2.06 Å (4 O), Zn at 2.14 Å (5 O)", "atoms_within_3.5_Å_of_the_moving_O_xyz": "O 0.00 0.00 0.00; Sn -0.50 -1.43 -1.23; Zn 1.65 0.42 1.17; Zn -0.79 1.77 0.90; O 0.43 1.39 2.34; O 0.61 2.72 -0.57; O -2.48 -1.18 -1.21; O 2.06 -1.12 2.16; O -2.68 1.20 1.27; O 0.59 0.76 -3.08; O 0.78 -1.92 -2.70; Sn 1.97 -2.69 0.96", "imaginary_wavenumber_cm⁻¹": 112}, "end": {"trapped_electrons": {"of_the_highest_filled_level": "Sn with 5 O has 22% (and gains 0.87 e), Zn with 3 O has 13% (and gains 0.23 e)", "closest_of_those_metals": "Sn–Zn at 2.75 Å, against 3.49 in the perfect film"}, "metals_about_the_emptied_site": "Sn2Zn"}, "end_over_the_start_eV": {"r²SCAN": -0.52, "HSE06": -0.52, "DD-PBE0": -0.51, "HISS": -0.43, "HSE06, relaxed": -0.52}, "barrier_eV": {"r²SCAN": 1.49, "HSE06": 1.71}, "barrier's_range_across_methods": {"eV": 0.21, "percent_of_their_mean": 13}, "zero-point_change_eV": -0.1, "notes": ["At the saddle, in DD-PBE0, HISS and relaxed HSE06, the electrons lie in the conduction band, so there is no value.", "At the saddle, in r²SCAN and HSE06, the highest filled level lies over the conduction edge or within 0.3 eV of it, so in a larger cell the band may take its electrons.", "At the saddle, in DD-PBE0 and HISS, two electrons are unpaired, though the structure was found without spin.", "At the saddle, the program warns of gap_may_close in DD-PBE0, HISS and relaxed HSE06."]}], "notes": ["The search went on past any minimum in which its electrons stayed on the same two metals, or in the same lone pair of a Sn, Sb or Ge, and counted that as its own site."]}], "note_on_the_runs": "A run of rough relaxations has up to four, with the time of all and the steps of the longest.", "run_times": ["rough r²SCAN relaxations of a search, in our DFT code, 20 runs (154 atoms): 81 to 1,643 s each on 4 vCPUs (AMD EPYC, Intel Xeon).", "rough r²SCAN bands, with their saddles and descents, in our DFT code, 75 runs (154 atoms): 140 to 4,288 s each on 4 vCPUs (AMD EPYC, Intel Xeon).", "r²SCAN saddle search and single point, in our DFT code, 5 runs (154 atoms): 172 to 1,007 s each on 8 vCPUs (AMD EPYC, Intel Xeon).", "single points in HSE06, DD-PBE0, HISS, with the search for lower states, in our DFT code, 8 runs (154 atoms): 36 to 208 s each on one H100.", "HSE06 saddle search and single point, in our DFT code, 4 runs (154 atoms): 25 to 38 s each on one H100.", "r²SCAN relaxation and single point, in our DFT code, 4 runs (154 atoms): 175 to 300 s each on 8 vCPUs (AMD EPYC, Intel Xeon).", "HSE06 relaxation and single point, in our DFT code, 4 runs (154 atoms): 18 to 25 s each on one H100.", "the whole cell's rough r²SCAN force constants, by finite differences, in our DFT code, 6 runs (154 atoms): 144 to 165 s each on one H100."]}